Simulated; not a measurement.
{"series": "Sc in place of Rh at the dislocations of Rh", "what_changes": "the dislocation", "about": "These values are gathered from the members' own records, and the series may have further members that aren't given here. A pair of members is compared in the methods that have both. The methods disagree on it if two put it in opposite orders, each by more than any stated margin, and it's otherwise too close to tell if one is within that margin. Signs are counted likewise. A percentage is null where the mean size is within the margin. Agreement between methods doesn't show that they're right.", "quantities": [{"quantity": "the binding energy at the best place found, in eV (positive for attraction)", "methods_and_checks": ["Plane-wave PAW DFT, on periodic arrays of dislocations 1 to 4 nm apart. PBEsol relaxed the structures, or RPBE those of Fe, Co and Ni, and the other methods are single points. This kind of calculation narrowly missed its check against measurements. r²SCAN gave 9 of 13 bindings within a factor of 1.5 (median error 18%), while H in Al, N in Fe, O in Ta and Ag in Al were 36 to 70% too weak. Differences between like cases had 13 of 16 signs right, but a median error of 53%, where 50% was allowed. That covers only the hosts Al, Fe, Ni, Cu, Ag, Ta and W."], "members": [{"member": "1/2⟨110⟩ edge dislocation"}, {"member": "1/2⟨110⟩ 60° dislocation", "RPBE": 0.6}]}]}